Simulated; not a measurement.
{"material": "P2₁/m Nb₂Se₃(10-1) on Ia-3 Lu₂O₃(100)", "family": "metals on semiconductors and insulators", "design": {"substrate": "Lu2O3", "film": "Nb2Se3", "fit": 1}, "method": "One abrupt interface between two stoichiometric slabs in vacuum, at 0 K, with the film strained to the substrate. Indices are on the axes of each space group's standard setting. Each crystal was relaxed beforehand in r²SCAN+rVV10 in VASP. The learned potential PET-MAD ranked its faces and endings, and with D3 chose the arrangement, and but for magnetic metals and some other magnets set the film's thinning and inner displacements and each slab's far face, which DFT holds as they are. r²SCAN+rVV10 in our DFT code (PAW, 480 eV, dipole correction) relaxed up to 6 Å on each side of the interface, and the same atoms of each slab alone, for up to three pairs of endings. The values are those of the pair with the highest work of separation less the cost of its two cuts, which is the potential's less what the bare slabs gain in DFT. Band edges are those of the unstrained bulk crystals in HSE06, plus any spin–orbit shift from r²SCAN in VASP, lined up by the atoms' potentials in each slab's middle, and followed to the interface along any field there.", "check_against_measurements": {"summary": "The barriers were compared with published measurements on 249 pairs, whatever face was measured and with a pair's two barriers related by its measured gap, and were 0.45 eV off for electrons and 0.53 for holes (root mean square), with the largest misses on wide gaps. Their differences between two substrates under one metal beat predicting none, though for electrons only narrowly without the gaps of over 5 eV, but those between two metals on one substrate didn't: they were 0.44 eV off against 0.38, though 70% of those measured at 0.2 eV or more had the right sign. The works were compared with those of 62 pairs, mostly from liquid drops on ceramics or glass and then raised by 28% (the median by which the solid metals' calculated surface energies exceed their liquids' measured surface tensions), and were 0.76 J/m² too high on average, most of all on nitrides, SiC and diamond, and their differences were worse than predicting none (1.04 against 0.54 J/m²). The dipole is unchecked. Where two metals' barriers were calculated to differ by 0.65 eV or more, the measured difference was typically a third of that, so a ranking of metals is the calculation's, and may not hold in real contacts. The 25 electron barriers that were calculated at 0.6 eV or less, with 1.5 eV or more for holes, were 0.5 eV too low on average. About a fifth of the library was added after this comparison: most of its magnets, ordered alloys and semimetals, every crystal of over 24 atoms, and those with Pr, Nd or a noble gas. Eleven electron barriers with those metals, seven of them Cr's, were then 0.77 eV off, or 0.43 without Cr on BN, which was 2.2 eV too low. Three more were stopped unfinished.", "properties": {"electron barrier": {"bar": "missed, with an error in a change of substrate of 0.63 eV, against a bar of 0.40 and 1.31 for predicting no change", "least_change_taken_as_resolved": "0.65 eV"}, "hole barrier": {"bar": "missed, with an error in a change of substrate of 0.80 eV, against a bar of 0.40 and 1.71 for predicting no change", "least_change_taken_as_resolved": "0.8 eV"}}, "failed": {"a barrier's change between two metals on one substrate": "an error of 0.44 eV, against a bar of 0.40 and 0.38 for predicting no change", "work of separation": "an error in a change of 1.04 J/m², against a bar of 0.45 and 0.54 for predicting no change"}}, "warnings": ["The 4f electrons of Lu are held in the core, as for a trivalent atom, by pslibrary's PAW files with an added f projector that was set by agreement with VASP.", "Only those faces of Lu₂O₃ that have small cells were tried, so it may have one of lower energy.", "Nothing tests how far the two crystals would react in time, or whether this interface could be grown. Other faces, endings or oxygen contents can give very different values."], "caution": "Some of these results are doubtful; see the notes after them.", "substrate": {"formula": "Lu2O3", "space_group": "Ia-3", "face": "(100)", "cells_in_the_ending": 1, "outer_planes_before_relaxing": "O₂, Lu₂ at 1.2 Å, Lu₂ at 1.6 Å, O₆ at 2.4 Å (the cut goes through a plane of O₈, and leaves it partly filled, with O₂)", "on_the_relaxed_bare_face": "each element's outermost atom lies at a depth of 0.0 Å for O and 1.1 Å for Lu", "hse06_gap_eV": 5.72, "r2scan_rvv10_gap_without_spin_orbit_coupling_eV": 4.64, "spin_orbit_coupling_included": true, "bare_ionisation_energy_eV": 7.8, "bare_electron_affinity_eV": 2.09}, "film": {"formula": "Nb2Se3", "space_group": "P2_1/m", "face": "(10-1)", "cells_in_the_ending": 1, "outer_planes_before_relaxing": "Se₂, NbSe at 0.6 Å, Nb₂ at 1.8 Å, NbSe at 3.1 Å", "on_the_relaxed_bare_face": "each element's outermost atom lies at a depth of 0.0 Å for Se and 1.0 Å for Nb", "note": "The lattice lengths are the unstrained crystal's, and the bare levels the strained film's.", "bare_work_function_eV": 4.85}, "fit": "3 cells of Nb₂Se₃(10-1) on 1 of Lu₂O₃(100), with [101] along [001], in 104.8 Å² and 220 atoms; the film is strained by +2.8% and −1.1% in the plane and −0.3% along its normal", "values": {"electron_barrier_eV": 2.02, "hole_barrier_eV": 3.69, "work_of_separation_J_per_m2": 1.15, "shortest_distance_across_A": 1.94, "interface_dipole_eV": 0.74}, "standard_errors": {}, "definitions": {"electron_barrier_eV": "The substrate's conduction edge less the Fermi level.", "hole_barrier_eV": "The Fermi level less the substrate's valence edge.", "work_of_separation_J_per_m2": "The energy to part the interface into two relaxed slabs, with the film still strained.", "shortest_distance_across_A": "The shortest distance between an atom of the substrate and one of the film.", "interface_dipole_eV": "How far joining raises the film's levels against the substrate's, from where a common vacuum level puts them."}, "search": ["the learned potential PET-MAD, with D3's dispersion, relaxed 48 placings of 2 pairs of endings, and has a work of separation of 1.24 J/m² for this one", "Lu₂O₃ ends, before relaxing and in one cell of its face, in O₂, Lu₂ at 1.2 Å, Lu₂ at 1.6 Å, O₆ at 2.4 Å (the cut goes through a plane of O₈, and leaves it partly filled, with O₂)", "Nb₂Se₃ ends, before relaxing and in one cell of its face, in Se₂, NbSe at 0.6 Å, Nb₂ at 1.8 Å, NbSe at 3.1 Å"], "other_endings": ["in the same DFT with Lu₂O₃ ending in O, Lu₂ at 1.2 Å, Lu₂ at 1.6 Å, O₇ at 2.4 Å (the cut goes through a plane of O₈, and leaves it partly filled, with O), which ranks 0.17 J/m² behind: electron barrier 4.03 eV, hole barrier 1.69 eV, dipole +0.64 eV and work of separation 1.05 J/m², with a bare ionisation energy of 5.89 eV for Lu₂O₃ and Nb–O nearest across (its joined cell's furthest atom, of O, moved 0.41 Å; less sure, for states deep in a bare slab's gap)"], "bonding": "shortest distance across 1.94 Å (Nb–O, the film's atom first); contacts within 1.17 times their covalent radii and 0.7 Å of both atoms' shortest: Nb–O 1.9 per nm² at 1.94–2.01 Å, Se–Lu 3.8 per nm² at 2.77–3.35 Å", "structure": {"cell_A": [[10.239, 0.0, 0.0], [0.0, 10.239, 0.0], [0.0, 0.0, 48.0]], "symbols": "O O Lu Lu Lu Lu O O O O O O O O O O Lu Lu Lu Lu Lu Lu Lu Lu O O O O O O O O O O O O Lu Lu Lu Lu Lu Lu Lu Lu O O O O O O O O O O O O Lu Lu Lu Lu Lu Lu Lu Lu O O O O O O O O O O O O Lu Lu Lu Lu Lu Lu Lu Lu O O O O O O O O O O O O Lu Lu Lu Lu Lu Lu Lu Lu O O O O O O O O O O O O Lu Lu Lu Lu Lu Lu Lu Lu O O O O O O O O O O O O Lu Lu Lu Lu Lu Lu Lu Lu O O O O O O O O O O Lu Lu Lu Lu O O Se Se Se Nb Nb Nb Nb Se Se Se Se Se Se Nb Nb Nb Nb Se Se Se Se Se Se Nb Nb Nb Nb Se Se Se Se Se Se Nb Nb Nb Nb Se Se Se Se Se Se Nb Nb Nb Nb Se Se Se Se Se Se Nb Nb Nb Nb Se Se Se", "substrate_atoms": 160, "positions_from_the_learned_potential_A": [[8.83, 6.4, 7.25], [6.52, 3.85, 7.25], [5.66, 2.55, 8.48], [9.7, 7.69, 8.49], [2.56, 0.0, 8.88], [7.68, 5.13, 8.39], [1.32, 8.5, 9.27], [9.05, 3.71, 9.54], [6.3, 6.54, 9.54], [3.8, 1.75, 9.27], [8.67, 9.15, 9.56], [6.69, 1.09, 9.56], [6.23, 3.75, 10.09], [1.27, 1.06, 10.05], [9.13, 6.49, 10.09], [3.85, 9.19, 10.05], [7.54, 7.77, 10.78], [7.82, 2.48, 10.78], [2.59, 2.45, 10.98], [2.53, 7.8, 10.98], [5.23, 0.36, 10.89], [9.99, 4.84, 11.01], [10.13, 9.89, 10.89], [5.37, 5.4, 11.01], [9.19, 1.2, 11.97], [3.98, 3.89, 11.93], [6.17, 9.04, 11.97], [1.14, 6.35, 11.93], [3.57, 1.12, 12.26], [1.54, 9.12, 12.26], [6.74, 6.27, 12.34], [8.62, 3.98, 12.34], [3.92, 6.67, 12.22], [6.39, 1.57, 12.4], [8.97, 8.68, 12.4], [1.2, 3.57, 12.22], [2.56, 5.12, 13.12], [7.68, 0.0, 13.19], [9.9, 2.55, 13.5], [0.3, 7.68, 13.5], [5.46, 7.69, 13.5], [4.81, 2.56, 13.5], [7.68, 5.12, 13.89], [2.56, 0.0, 13.85], [6.35, 3.56, 14.64], [3.89, 8.68, 14.64], [1.23, 1.56, 14.64], [9.01, 6.68, 14.64], [6.68, 9.13, 14.76], [8.68, 1.11, 14.76], [3.56, 4.01, 14.76], [1.56, 6.23, 14.76], [1.11, 9.01, 15.09], [6.23, 6.35, 15.09], [4.01, 1.23, 15.09], [9.13, 3.89, 15.09], [2.56, 2.56, 16.09], [2.56, 7.68, 16.09], [7.68, 7.68, 16.09], [7.68, 2.56, 16.09], [0.0, 5.46, 16.09], [5.12, 9.9, 16.09], [5.12, 4.78, 16.09], [0.0, 0.34, 16.09], [4.01, 6.35, 17.09], [9.13, 9.01, 17.09], [1.11, 3.89, 17.09], [6.23, 1.23, 17.09], [8.68, 6.23, 17.42], [6.68, 4.01, 17.42], [1.56, 1.11, 17.42], [3.56, 9.13, 17.42], [9.01, 1.56, 17.54], [1.23, 6.68, 17.54], [3.89, 3.56, 17.54], [6.35, 8.68, 17.54], [7.68, 0.0, 18.31], [2.56, 5.12, 18.31], [4.78, 7.68, 18.65], [5.46, 2.56, 18.65], [0.34, 2.56, 18.65], [9.9, 7.68, 18.65], [2.56, 0.0, 18.99], [7.68, 5.12, 18.99], [1.23, 8.68, 19.76], [9.01, 3.56, 19.76], [6.35, 6.68, 19.76], [3.89, 1.56, 19.76], [1.56, 4.01, 19.88], [3.56, 6.23, 19.88], [8.68, 9.13, 19.88], [6.68, 1.11, 19.88], [6.23, 3.89, 20.21], [1.11, 1.23, 20.21], [9.13, 6.35, 20.21], [4.01, 9.01, 20.21], [7.68, 7.68, 21.21], [7.68, 2.56, 21.21], [2.56, 2.56, 21.21], [2.56, 7.68, 21.21], [5.12, 0.34, 21.21], [0.0, 4.78, 21.21], [0.0, 9.9, 21.21], [5.12, 5.46, 21.21], [9.13, 1.23, 22.21], [4.01, 3.89, 22.21], [6.23, 9.01, 22.21], [1.11, 6.35, 22.21], [3.56, 1.11, 22.54], [1.56, 9.13, 22.54], [6.68, 6.23, 22.54], [8.68, 4.01, 22.54], [3.89, 6.68, 22.66], [6.35, 1.56, 22.66], [9.01, 8.68, 22.66], [1.23, 3.56, 22.66], [2.56, 5.12, 23.39], [7.67, 10.24, 23.43], [9.94, 2.54, 23.78], [0.34, 7.69, 23.78], [5.42, 7.7, 23.79], [4.78, 2.55, 23.79], [7.68, 5.12, 24.16], [2.56, 10.23, 24.12], [6.32, 3.58, 25.07], [3.86, 8.66, 24.94], [1.27, 1.56, 24.91], [9.03, 6.66, 25.06], [6.66, 9.14, 25.04], [8.69, 1.1, 25.02], [3.49, 3.98, 24.96], [1.64, 6.26, 24.96], [1.07, 9.02, 25.33], [6.24, 6.37, 25.36], [4.07, 1.2, 25.34], [9.11, 3.86, 25.36], [2.69, 2.46, 26.49], [2.43, 7.77, 26.52], [7.63, 7.82, 26.33], [7.71, 2.41, 26.32], [0.22, 5.39, 26.24], [5.05, 9.89, 26.45], [4.9, 4.86, 26.24], [0.06, 0.32, 26.41], [4.0, 6.41, 27.41], [8.96, 9.14, 27.29], [1.13, 3.81, 27.36], [6.4, 1.07, 27.3], [1.54, 1.1, 27.72], [3.58, 9.11, 27.81], [9.01, 1.68, 27.92], [1.14, 6.54, 27.69], [3.99, 3.68, 27.68], [6.35, 8.53, 27.95], [7.69, 10.23, 28.52], [2.55, 5.09, 28.58], [4.57, 7.76, 28.95], [0.55, 2.44, 28.88], [2.23, 3.4, 29.94], [2.96, 6.67, 29.97], [8.34, 10.14, 40.59], [1.47, 8.43, 40.75], [4.56, 10.13, 40.23], [6.43, 8.42, 39.78], [9.8, 8.42, 39.07], [2.04, 10.13, 38.91], [5.39, 10.14, 37.73], [7.32, 8.43, 37.46], [0.12, 10.13, 37.26], [3.33, 8.43, 37.11], [5.54, 10.14, 34.82], [8.76, 8.38, 34.78], [1.54, 10.1, 34.49], [3.48, 8.43, 34.22], [6.91, 8.35, 33.06], [9.36, 9.93, 32.92], [2.5, 10.11, 32.17], [4.45, 8.49, 31.82], [7.4, 10.18, 31.32], [0.54, 8.45, 31.28], [8.34, 6.72, 40.59], [1.47, 5.01, 40.75], [4.56, 6.72, 40.23], [6.43, 5.01, 39.78], [9.8, 5.01, 39.07], [2.04, 6.72, 38.91], [5.39, 6.72, 37.73], [7.32, 5.02, 37.46], [0.12, 6.72, 37.26], [3.33, 5.02, 37.11], [5.54, 6.71, 34.81], [8.8, 5.07, 34.68], [1.55, 6.74, 34.36], [3.46, 5.06, 34.19], [6.85, 4.89, 33.04], [9.34, 6.82, 32.85], [2.55, 6.64, 31.9], [4.49, 4.93, 31.84], [7.39, 6.68, 31.17], [0.36, 5.09, 31.3], [8.34, 3.31, 40.59], [1.47, 1.6, 40.75], [4.56, 3.3, 40.23], [6.43, 1.6, 39.78], [9.8, 1.6, 39.07], [2.04, 3.31, 38.91], [5.39, 3.31, 37.73], [7.32, 1.6, 37.46], [0.12, 3.31, 37.26], [3.33, 1.6, 37.11], [5.49, 3.32, 34.85], [8.76, 1.57, 34.62], [1.57, 3.32, 34.35], [3.45, 1.55, 34.21], [6.8, 1.82, 33.05], [9.3, 3.38, 32.91], [2.43, 3.41, 31.89], [4.32, 1.62, 31.75], [7.51, 3.31, 31.09], [0.47, 1.51, 31.51]], "relaxed_positions_A": [[8.83, 6.4, 7.25], [6.52, 3.85, 7.25], [5.66, 2.55, 8.48], [9.7, 7.69, 8.49], [2.56, 0.0, 8.88], [7.68, 5.13, 8.39], [1.32, 8.5, 9.27], [9.05, 3.71, 9.54], [6.3, 6.54, 9.54], [3.8, 1.75, 9.27], [8.67, 9.15, 9.56], [6.69, 1.09, 9.56], [6.23, 3.75, 10.09], [1.27, 1.06, 10.05], [9.13, 6.49, 10.09], [3.85, 9.19, 10.05], [7.54, 7.77, 10.78], [7.82, 2.48, 10.78], [2.59, 2.45, 10.98], [2.53, 7.8, 10.98], [5.23, 0.36, 10.89], [9.99, 4.84, 11.01], [10.13, 9.89, 10.89], [5.37, 5.4, 11.01], [9.19, 1.2, 11.97], [3.98, 3.89, 11.93], [6.17, 9.04, 11.97], [1.14, 6.35, 11.93], [3.57, 1.12, 12.26], [1.54, 9.12, 12.26], [6.74, 6.27, 12.34], [8.62, 3.98, 12.34], [3.92, 6.67, 12.22], [6.39, 1.57, 12.4], [8.97, 8.68, 12.4], [1.2, 3.57, 12.22], [2.56, 5.12, 13.12], [7.68, 0.0, 13.19], [9.9, 2.55, 13.5], [0.3, 7.68, 13.5], [5.46, 7.69, 13.5], [4.81, 2.56, 13.5], [7.68, 5.12, 13.89], [2.56, 0.0, 13.85], [6.35, 3.56, 14.64], [3.89, 8.68, 14.64], [1.23, 1.56, 14.64], [9.01, 6.68, 14.64], [6.68, 9.13, 14.76], [8.68, 1.11, 14.76], [3.56, 4.01, 14.76], [1.56, 6.23, 14.76], [1.11, 9.01, 15.09], [6.23, 6.35, 15.09], [4.01, 1.23, 15.09], [9.13, 3.89, 15.09], [2.56, 2.56, 16.09], [2.56, 7.68, 16.09], [7.68, 7.68, 16.09], [7.68, 2.56, 16.09], [0.0, 5.46, 16.09], [5.12, 9.9, 16.09], [5.12, 4.78, 16.09], [0.0, 0.34, 16.09], [4.01, 6.35, 17.09], [9.13, 9.01, 17.09], [1.11, 3.89, 17.09], [6.23, 1.23, 17.09], [8.68, 6.23, 17.42], [6.68, 4.01, 17.42], [1.56, 1.11, 17.42], [3.56, 9.13, 17.42], [9.01, 1.56, 17.54], [1.23, 6.68, 17.54], [3.89, 3.56, 17.54], [6.35, 8.68, 17.54], [7.68, 0.0, 18.31], [2.56, 5.12, 18.31], [4.78, 7.68, 18.65], [5.46, 2.56, 18.65], [0.34, 2.56, 18.65], [9.9, 7.68, 18.65], [2.56, 0.0, 18.99], [7.68, 5.12, 18.99], [1.23, 8.68, 19.76], [9.01, 3.56, 19.76], [6.35, 6.68, 19.76], [3.89, 1.56, 19.76], [1.56, 4.01, 19.88], [3.56, 6.23, 19.88], [8.68, 9.13, 19.88], [6.68, 1.11, 19.88], [6.23, 3.89, 20.21], [1.11, 1.23, 20.21], [9.13, 6.35, 20.21], [4.01, 9.01, 20.21], [7.68, 7.68, 21.21], [7.68, 2.56, 21.21], [2.56, 2.56, 21.21], [2.56, 7.68, 21.21], [5.12, 0.34, 21.21], [0.0, 4.78, 21.21], [0.0, 9.9, 21.21], [5.12, 5.46, 21.21], [9.13, 1.23, 22.21], [4.01, 3.89, 22.21], [6.23, 9.01, 22.21], [1.11, 6.35, 22.21], [3.56, 1.11, 22.54], [1.56, 9.13, 22.54], [6.68, 6.23, 22.54], [8.68, 4.01, 22.54], [3.89, 6.68, 22.66], [6.35, 1.56, 22.66], [9.01, 8.68, 22.66], [1.23, 3.56, 22.66], [2.56, 5.12, 23.37], [7.68, 10.24, 23.41], [9.92, 2.55, 23.77], [0.34, 7.69, 23.78], [5.43, 7.69, 23.78], [4.77, 2.54, 23.78], [7.67, 5.12, 24.16], [2.56, 10.24, 24.12], [6.31, 3.58, 25.04], [3.87, 8.67, 24.9], [1.25, 1.56, 24.87], [9.03, 6.66, 25.04], [6.66, 9.13, 24.99], [8.68, 1.11, 24.98], [3.49, 3.98, 24.92], [1.63, 6.26, 24.92], [1.08, 9.02, 25.3], [6.24, 6.37, 25.33], [4.04, 1.2, 25.31], [9.1, 3.87, 25.34], [2.66, 2.48, 26.43], [2.45, 7.76, 26.45], [7.62, 7.82, 26.29], [7.72, 2.4, 26.28], [0.22, 5.39, 26.19], [5.06, 9.89, 26.39], [4.88, 4.85, 26.21], [0.05, 0.33, 26.36], [3.99, 6.41, 27.34], [8.93, 9.16, 27.2], [1.13, 3.83, 27.3], [6.41, 1.06, 27.21], [1.52, 1.12, 27.65], [3.58, 9.1, 27.7], [9.02, 1.66, 27.83], [1.16, 6.54, 27.59], [3.95, 3.69, 27.6], [6.32, 8.56, 27.87], [7.68, 10.24, 28.44], [2.54, 5.11, 28.52], [4.54, 7.78, 28.88], [0.54, 2.44, 28.8], [2.21, 3.39, 29.84], [2.94, 6.73, 29.84], [8.39, 10.16, 40.52], [1.52, 8.45, 40.68], [4.61, 10.16, 40.15], [6.48, 8.45, 39.71], [9.86, 8.45, 38.99], [2.09, 10.16, 38.83], [5.44, 10.16, 37.65], [7.37, 8.45, 37.38], [0.17, 10.16, 37.19], [3.38, 8.45, 37.04], [5.59, 10.18, 34.73], [8.79, 8.36, 34.68], [1.6, 10.12, 34.4], [3.56, 8.47, 34.13], [6.94, 8.31, 32.96], [9.48, 9.87, 32.84], [2.53, 10.11, 32.05], [4.52, 8.48, 31.72], [7.49, 10.18, 31.27], [0.6, 8.48, 31.12], [8.39, 6.75, 40.52], [1.52, 5.04, 40.68], [4.61, 6.74, 40.15], [6.48, 5.04, 39.71], [9.86, 5.04, 38.99], [2.09, 6.75, 38.83], [5.44, 6.75, 37.65], [7.37, 5.04, 37.38], [0.17, 6.74, 37.19], [3.38, 5.04, 37.04], [5.59, 6.74, 34.75], [8.81, 5.1, 34.63], [1.61, 6.76, 34.28], [3.54, 5.09, 34.06], [6.88, 4.94, 32.97], [9.46, 6.81, 32.74], [2.59, 6.65, 31.82], [4.53, 4.95, 31.67], [7.5, 6.7, 31.05], [0.4, 5.12, 31.11], [8.39, 3.33, 40.52], [1.52, 1.63, 40.68], [4.61, 3.33, 40.15], [6.48, 1.62, 39.71], [9.86, 1.62, 38.99], [2.09, 3.33, 38.83], [5.44, 3.34, 37.65], [7.37, 1.63, 37.38], [0.17, 3.33, 37.19], [3.38, 1.63, 37.04], [5.54, 3.35, 34.76], [8.81, 1.61, 34.48], [1.62, 3.35, 34.25], [3.53, 1.57, 34.11], [6.79, 1.88, 32.98], [9.42, 3.51, 32.82], [2.45, 3.43, 31.77], [4.39, 1.64, 31.65], [7.58, 3.33, 31.04], [0.49, 1.53, 31.42]], "largest_force_eV_per_A": 0.034}, "notes_on_the_results": {"known_limit": "Against measurements of liquid metals on crystals with a gap, this method's works of separation did worse than predicting no change. They are those of ideal, clean faces, and can be many times the measured ones, above all on diamond, SiC and nitrides. Where our DFT code holds a lanthanide's 4f shell in the core, it uses pslibrary's PAW files with an added f projector. That projector was set by agreement with VASP, so a repeat in VASP isn't wholly independent. ", "warnings": ["Alone, the slab of Lu₂O₃ has states deep in its gap, as a face that isn't fully reconstructed does. Its bare levels, the dipole and the work may therefore be far from a real surface's, and so may the line-up where the crystals hardly bond."]}, "run_times": ["structure search with the learned potential PET-MAD and D3 (220 atoms): 741 s on 16 vCPUs (AMD EPYC).", "r²SCAN+rVV10 potentials and edges of a bulk crystal in our DFT code (40 atoms): 13 s on 16 vCPUs (AMD EPYC).", "HSE06 band edges of a bulk crystal in our DFT code (40 atoms): 102 s on 60 vCPUs (AMD EPYC).", "r²SCAN+rVV10 relaxation of a slab in our DFT code, 6 runs (160 to 220 atoms): 1,118 to 10,364 s each on 16 vCPUs (AMD EPYC, Intel Xeon).", "r²SCAN+rVV10 single point of a slab in our DFT code, 2 runs (220 atoms): 2,271 to 4,827 s each on 60 vCPUs (Intel Xeon).", "r²SCAN+rVV10 single point of a slab in our DFT code, 2 runs (160 atoms): 1,324 to 1,401 s each on 16 vCPUs (AMD EPYC).", "r²SCAN+rVV10 relaxation of a slab in our DFT code (60 atoms): 165 s on 16 vCPUs (Intel Xeon).", "r²SCAN+rVV10 single point of a slab in our DFT code (60 atoms): 135 s on 16 vCPUs (AMD EPYC)."]}